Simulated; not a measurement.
{"material": "P6₃/mmc Zr(0001) on Immm Sr₂PdO₃(001)", "family": "metals on semiconductors and insulators", "design": {"substrate": "Sr2PdO3", "film": "Zr", "fit": 1}, "method": "One abrupt interface between two stoichiometric slabs in vacuum, at 0 K, with the film strained to the substrate. Indices are on the axes of each space group's standard setting. Each crystal was relaxed beforehand in r²SCAN+rVV10 in VASP. The learned potential PET-MAD ranked its faces and endings, and with D3 chose the arrangement, and but for magnetic metals and some other magnets set the film's thinning and inner displacements and each slab's far face, which DFT holds as they are. r²SCAN+rVV10 in our DFT code (PAW, 480 eV, dipole correction) relaxed up to 6 Å on each side of the interface, and the same atoms of each slab alone, for up to three pairs of endings. The values are those of the pair with the highest work of separation less the cost of its two cuts, which is the potential's less what the bare slabs gain in DFT. Band edges are those of the unstrained bulk crystals in HSE06, plus any spin–orbit shift from r²SCAN in VASP, lined up by the atoms' potentials in each slab's middle, and followed to the interface along any field there.", "check_against_measurements": {"summary": "The barriers were compared with published measurements on 249 pairs, whatever face was measured and with a pair's two barriers related by its measured gap, and were 0.45 eV off for electrons and 0.53 for holes (root mean square), with the largest misses on wide gaps. Their differences between two substrates under one metal beat predicting none, though for electrons only narrowly without the gaps of over 5 eV, but those between two metals on one substrate didn't: they were 0.44 eV off against 0.38, though 70% of those measured at 0.2 eV or more had the right sign. The works were compared with those of 62 pairs, mostly from liquid drops on ceramics or glass and then raised by 28% (the median by which the solid metals' calculated surface energies exceed their liquids' measured surface tensions), and were 0.76 J/m² too high on average, most of all on nitrides, SiC and diamond, and their differences were worse than predicting none (1.04 against 0.54 J/m²). The dipole is unchecked. Where two metals' barriers were calculated to differ by 0.65 eV or more, the measured difference was typically a third of that, so a ranking of metals is the calculation's, and may not hold in real contacts. The 25 electron barriers that were calculated at 0.6 eV or less, with 1.5 eV or more for holes, were 0.5 eV too low on average. About a fifth of the library was added after this comparison: most of its magnets, ordered alloys and semimetals, every crystal of over 24 atoms, and those with Pr, Nd or a noble gas. Eleven electron barriers with those metals, seven of them Cr's, were then 0.77 eV off, or 0.43 without Cr on BN, which was 2.2 eV too low. Three more were stopped unfinished.", "properties": {"electron barrier": {"bar": "missed, with an error in a change of substrate of 0.63 eV, against a bar of 0.40 and 1.31 for predicting no change", "least_change_taken_as_resolved": "0.65 eV"}, "hole barrier": {"bar": "missed, with an error in a change of substrate of 0.80 eV, against a bar of 0.40 and 1.71 for predicting no change", "least_change_taken_as_resolved": "0.8 eV"}}, "failed": {"a barrier's change between two metals on one substrate": "an error of 0.44 eV, against a bar of 0.40 and 0.38 for predicting no change", "work of separation": "an error in a change of 1.04 J/m², against a bar of 0.45 and 0.54 for predicting no change"}}, "known_limit": "Against measurements of liquid metals on crystals with a gap, this method's works of separation did worse than predicting no change. They are those of ideal, clean faces, and can be many times the measured ones, above all on diamond, SiC and nitrides. Our DFT code often warns that a k-mesh, which is shifted off Γ, lacks the crystal's symmetry. For 107 bulk crystals with that warning, the HSE06 gaps were within 0.1 eV of VASP's. Its effect on the slabs is untested.", "warnings": ["Nothing tests how far the two crystals would react in time, or whether this interface could be grown. Other faces, endings or oxygen contents can give very different values."], "caution": "Some of these results are doubtful; see the notes after them.", "substrate": {"formula": "Sr2PdO3", "space_group": "Immm", "lattice_lengths_A": [3.518, 3.992, 12.779], "face": "(001)", "cells_in_the_ending": 1, "outer_planes_before_relaxing": "SrO, PdO at 2.0 Å", "on_the_relaxed_bare_face": "each element's outermost atom lies at a depth of 0.0 Å for O, 0.2 Å for Sr and 2.0 Å for Pd", "hse06_gap_eV": 2.03, "r2scan_rvv10_gap_without_spin_orbit_coupling_eV": 0.57, "spin_orbit_coupling_included": true, "bare_ionisation_energy_eV": 3.9, "bare_electron_affinity_eV": 1.87}, "film": {"formula": "Zr", "space_group": "P6_3/mmc", "lattice_lengths_A": [3.236, 3.236, 5.14], "face": "(0001)", "cells_in_the_ending": 1, "outer_planes_before_relaxing": "Zr, Zr at 2.6 Å", "note": "The lattice lengths are the unstrained crystal's, and the bare levels the strained film's.", "bare_work_function_eV": 4.4}, "fit": "11 cells of Zr(0001) on 7 of Sr₂PdO₃(001), with [14-50] along [120], in 98.3 Å² and 223 atoms; the film is strained by +1.9% and −3.3% in the plane and +0.3% along its normal", "values": {"electron_barrier_eV": 0.81, "hole_barrier_eV": 1.22, "work_of_separation_J_per_m2": 2.48, "shortest_distance_across_A": 2.02, "interface_dipole_eV": 1.72}, "standard_errors": {}, "definitions": {"electron_barrier_eV": "The substrate's conduction edge less the Fermi level.", "hole_barrier_eV": "The Fermi level less the substrate's valence edge.", "work_of_separation_J_per_m2": "The energy to part the interface into two relaxed slabs, with the film still strained.", "shortest_distance_across_A": "The shortest distance between an atom of the substrate and one of the film.", "interface_dipole_eV": "How far joining raises the film's levels against the substrate's, from where a common vacuum level puts them."}, "search": ["the learned potential PET-MAD, with D3's dispersion, relaxed 32 placings, and has a work of separation of 2.58 J/m² for this one", "Sr₂PdO₃ ends, before relaxing and in one cell of its face, in SrO, PdO at 2.0 Å", "Zr ends, before relaxing and in one cell of its face, in Zr, Zr at 2.6 Å"], "other_endings": [], "bonding": "shortest distance across 2.02 Å (Zr–O, the film's atom first); contacts within 1.17 times their covalent radii and 0.7 Å of both atoms' shortest: Zr–O 16.3 per nm² at 2.02–2.47 Å", "structure": {"cell_A": [[3.518, 7.985, 0.0], [-10.555, 3.992, 0.0], [0.0, 0.0, 50.4]], "symbols": "O Sr Pd O Sr O O Sr Pd O Sr O O Sr Pd O Sr O O Sr Pd O Sr O O Sr Pd O Sr O O Sr Pd O Sr O O Sr Pd O Sr O O Sr Pd O Sr O O Sr Pd O Sr O O Sr Pd O Sr O O Sr Pd O Sr O O Sr Pd O Sr O O Sr Pd O Sr O O Sr Pd O Sr O O Sr Pd O Sr O O Sr Pd O Sr O O Sr Pd O Sr O O Sr Pd O Sr O O Sr Pd O Sr O O Sr Pd O Sr O O Sr Pd O Sr O O Sr Pd O Sr O O Sr Pd O Sr O O Sr Pd O Sr O O Sr Pd O Sr O O Sr Pd O Sr O O Sr Pd O Sr O O Sr Pd O Sr O Zr Zr Zr Zr Zr Zr Zr Zr Zr Zr Zr Zr Zr Zr Zr Zr Zr Zr Zr Zr Zr Zr Zr Zr Zr Zr Zr Zr Zr Zr Zr Zr Zr Zr Zr Zr Zr Zr Zr Zr Zr Zr Zr Zr Zr Zr Zr Zr Zr Zr Zr Zr Zr Zr Zr", "substrate_atoms": 168, "positions_from_the_learned_potential_A": [[-5.28, 5.99, 7.04], [-3.52, 3.99, 7.18], [-5.28, 5.99, 9.08], [-5.28, 7.98, 8.99], [-7.04, 7.98, 10.94], [-5.28, 5.99, 11.13], [-7.04, 7.98, 13.4], [-5.28, 5.99, 13.57], [-7.04, 7.98, 15.45], [-7.04, 5.99, 15.45], [-5.28, 5.99, 17.33], [-7.04, 7.98, 17.5], [-5.28, 5.99, 19.79], [-3.52, 3.99, 19.96], [-5.28, 5.99, 21.84], [-5.28, 7.98, 21.84], [-7.04, 7.98, 23.72], [-5.28, 5.99, 23.89], [-7.02, 4.05, 26.12], [-5.34, 6.07, 26.36], [-7.12, 4.02, 28.39], [-7.03, 6.0, 28.65], [-5.16, 6.0, 30.09], [-3.59, 3.82, 30.55], [-5.28, 9.98, 7.04], [-3.52, 7.98, 7.18], [-5.28, 9.98, 9.08], [-8.8, 3.99, 8.99], [3.52, 7.98, 10.94], [-5.28, 9.98, 11.13], [-7.04, 11.98, 13.4], [-5.28, 9.98, 13.57], [-7.04, 11.98, 15.45], [-7.04, 9.98, 15.45], [-5.28, 9.98, 17.33], [-7.04, 11.98, 17.5], [-5.28, 9.98, 19.79], [-3.52, 7.98, 19.96], [-5.28, 9.98, 21.84], [-8.8, 3.99, 21.84], [-7.04, 11.98, 23.72], [-5.28, 9.98, 23.89], [-7.05, 7.98, 26.17], [-5.29, 10.0, 26.35], [-6.94, 8.0, 28.52], [-7.01, 10.0, 28.45], [-5.11, 9.86, 30.01], [-4.47, 7.99, 32.07], [-1.76, 5.99, 7.04], [-0.0, 3.99, 7.18], [-1.76, 5.99, 9.08], [-1.77, 7.98, 8.99], [-3.52, 7.98, 10.94], [-1.76, 5.99, 11.13], [-3.52, 7.98, 13.4], [-1.76, 5.99, 13.57], [-3.52, 7.98, 15.45], [-3.52, 5.99, 15.45], [-1.76, 5.99, 17.33], [-3.52, 7.98, 17.5], [-1.76, 5.99, 19.79], [-0.0, 3.99, 19.96], [-1.76, 5.99, 21.84], [-1.76, 7.98, 21.84], [-3.52, 7.98, 23.72], [-1.76, 5.99, 23.89], [-3.51, 3.97, 26.26], [-1.81, 6.04, 26.31], [-3.56, 3.95, 28.26], [-3.57, 5.95, 28.28], [-1.8, 6.0, 29.9], [-0.24, 4.15, 30.55], [-5.28, 2.0, 7.04], [-0.0, 7.98, 7.18], [-1.76, 9.98, 9.08], [-5.28, 3.99, 8.99], [-7.04, 3.99, 10.94], [-1.76, 9.98, 11.13], [-7.04, 3.99, 13.4], [-5.28, 2.0, 13.57], [-7.04, 3.99, 15.45], [-3.52, 9.98, 15.45], [-1.76, 9.98, 17.33], [-7.04, 3.99, 17.5], [-1.76, 9.98, 19.79], [-0.0, 7.98, 19.96], [-1.76, 9.98, 21.84], [-5.28, 3.99, 21.84], [-7.04, 3.99, 23.72], [-1.76, 9.98, 23.89], [-3.49, 7.97, 26.07], [-5.35, 2.03, 26.31], [-3.55, 7.97, 28.31], [-3.47, 9.99, 28.26], [-5.27, 2.01, 29.93], [-0.18, 7.97, 30.54], [-8.79, 5.99, 7.04], [-7.04, 3.99, 7.18], [-8.79, 5.99, 9.08], [1.75, 3.99, 8.99], [-0.0, 3.99, 10.94], [-8.79, 5.99, 11.13], [0.0, 3.99, 13.4], [-8.8, 5.99, 13.57], [0.0, 3.99, 15.45], [0.0, 2.0, 15.45], [-8.8, 5.99, 17.33], [0.0, 3.99, 17.5], [-8.8, 5.99, 19.79], [-7.04, 3.99, 19.96], [-8.8, 5.99, 21.84], [1.76, 3.99, 21.84], [0.0, 3.99, 23.72], [-8.8, 5.99, 23.89], [3.51, 7.99, 26.14], [-8.76, 5.94, 26.39], [-10.3, 4.01, 28.58], [0.06, 2.03, 28.43], [-8.83, 6.32, 30.21], [-7.6, 3.1, 32.07], [1.76, 5.99, 7.04], [-7.04, 7.98, 7.18], [1.76, 5.99, 9.08], [1.75, 7.98, 8.99], [-0.0, 7.98, 10.94], [1.76, 5.99, 11.13], [-0.0, 7.98, 13.4], [1.76, 5.99, 13.57], [-0.0, 7.98, 15.45], [0.0, 5.99, 15.45], [1.76, 5.99, 17.33], [-0.0, 7.98, 17.5], [1.76, 5.99, 19.79], [-7.04, 7.98, 19.96], [1.76, 5.99, 21.84], [1.76, 7.98, 21.84], [0.0, 7.98, 23.72], [1.76, 5.99, 23.89], [-0.01, 3.98, 26.3], [1.88, 5.97, 26.4], [-0.07, 4.03, 28.31], [0.12, 6.01, 28.35], [1.78, 6.06, 30.14], [-8.49, 8.27, 32.31], [-1.76, 2.0, 7.04], [3.52, 7.98, 7.18], [-1.76, 1.99, 9.08], [-1.77, 3.99, 8.99], [-3.52, 3.99, 10.94], [-1.76, 1.99, 11.13], [-3.52, 3.99, 13.4], [-1.76, 2.0, 13.57], [-3.52, 3.99, 15.45], [-3.52, 2.0, 15.45], [-1.76, 2.0, 17.33], [-3.52, 3.99, 17.5], [-1.76, 2.0, 19.79], [-0.0, 0.0, 19.96], [-1.76, 2.0, 21.84], [-1.76, 3.99, 21.84], [-3.52, 3.99, 23.72], [-1.76, 2.0, 23.89], [-0.01, 7.98, 26.25], [-1.67, 1.89, 26.37], [-0.1, 7.97, 28.25], [-3.41, 1.96, 28.33], [-1.75, 1.91, 30.07], [2.44, 7.63, 32.28], [-3.61, 3.02, 43.36], [-4.26, 4.76, 40.93], [-3.59, 3.01, 38.32], [-4.3, 4.8, 35.66], [-3.6, 3.56, 32.58], [-6.17, 4.84, 43.36], [-6.82, 6.58, 40.93], [-6.15, 4.83, 38.32], [-6.74, 6.64, 35.7], [-6.54, 4.66, 33.22], [-8.73, 6.65, 43.36], [1.18, 4.4, 40.93], [-8.71, 6.64, 38.32], [1.14, 4.35, 35.95], [-8.95, 6.58, 33.59], [-0.41, 7.74, 43.36], [-1.06, 9.48, 40.93], [-0.39, 7.73, 38.32], [-0.9, 9.64, 35.38], [-0.49, 7.92, 32.54], [-2.97, 9.55, 43.36], [-7.14, 3.31, 40.93], [-2.95, 9.54, 38.32], [-7.14, 3.38, 35.8], [-3.31, 9.49, 33.22], [-5.53, 11.37, 43.36], [-9.7, 5.13, 40.93], [-5.51, 11.36, 38.32], [-9.78, 4.98, 35.77], [-5.99, 11.53, 32.88], [-1.05, 1.21, 43.36], [-1.7, 2.95, 40.93], [-1.03, 1.2, 38.32], [-1.71, 3.28, 35.59], [-1.39, 1.39, 33.48], [-0.73, 4.47, 43.36], [-1.38, 6.21, 40.93], [-0.71, 4.46, 38.32], [-1.15, 6.35, 35.46], [-0.57, 4.42, 32.56], [-3.29, 6.29, 43.36], [-3.94, 8.03, 40.93], [-3.27, 6.28, 38.32], [-3.83, 8.03, 35.86], [-3.35, 6.5, 33.25], [-5.85, 8.1, 43.36], [-6.5, 9.84, 40.93], [-5.83, 8.09, 38.32], [-6.34, 9.81, 35.52], [-6.35, 8.01, 32.89], [2.14, 5.92, 43.36], [1.5, 7.67, 40.93], [2.17, 5.91, 38.32], [1.47, 7.8, 35.95], [1.88, 6.02, 33.56]], "relaxed_positions_A": [[-5.28, 5.99, 7.04], [-3.52, 3.99, 7.18], [-5.28, 5.99, 9.08], [-5.28, 7.98, 8.99], [-7.04, 7.98, 10.94], [-5.28, 5.99, 11.13], [-7.04, 7.98, 13.4], [-5.28, 5.99, 13.57], [-7.04, 7.98, 15.45], [-7.04, 5.99, 15.45], [-5.28, 5.99, 17.33], [-7.04, 7.98, 17.5], [-5.28, 5.99, 19.79], [-3.52, 3.99, 19.96], [-5.28, 5.99, 21.84], [-5.28, 7.98, 21.84], [-7.04, 7.98, 23.72], [-5.28, 5.99, 23.89], [-7.01, 4.03, 26.11], [-5.34, 6.07, 26.34], [-7.02, 4.03, 28.45], [-7.11, 6.03, 28.5], [-5.21, 5.97, 30.02], [-3.56, 3.77, 30.59], [-5.28, 9.98, 7.04], [-3.52, 7.98, 7.18], [-5.28, 9.98, 9.08], [-8.8, 3.99, 8.99], [3.52, 7.98, 10.94], [-5.28, 9.98, 11.13], [-7.04, 11.98, 13.4], [-5.28, 9.98, 13.57], [-7.04, 11.98, 15.45], [-7.04, 9.98, 15.45], [-5.28, 9.98, 17.33], [-7.04, 11.98, 17.5], [-5.28, 9.98, 19.79], [-3.52, 7.98, 19.96], [-5.28, 9.98, 21.84], [-8.8, 3.99, 21.84], [-7.04, 11.98, 23.72], [-5.28, 9.98, 23.89], [-7.03, 8.0, 26.16], [-5.27, 10.0, 26.35], [-6.92, 8.03, 28.54], [-7.05, 10.02, 28.5], [-5.13, 9.96, 30.03], [-4.49, 8.1, 32.1], [-1.76, 5.99, 7.04], [-0.0, 3.99, 7.18], [-1.76, 5.99, 9.08], [-1.77, 7.98, 8.99], [-3.52, 7.98, 10.94], [-1.76, 5.99, 11.13], [-3.52, 7.98, 13.4], [-1.76, 5.99, 13.57], [-3.52, 7.98, 15.45], [-3.52, 5.99, 15.45], [-1.76, 5.99, 17.33], [-3.52, 7.98, 17.5], [-1.76, 5.99, 19.79], [0.0, 3.99, 19.96], [-1.76, 5.99, 21.84], [-1.76, 7.98, 21.84], [-3.52, 7.98, 23.72], [-1.76, 5.99, 23.89], [-3.49, 3.98, 26.25], [-1.8, 6.04, 26.31], [-3.52, 3.95, 28.27], [-3.56, 5.96, 28.25], [-1.81, 6.0, 29.92], [-0.24, 4.12, 30.51], [-5.28, 2.0, 7.04], [-0.0, 7.98, 7.18], [-1.76, 9.98, 9.08], [-5.28, 3.99, 8.99], [-7.04, 3.99, 10.94], [-1.76, 9.98, 11.13], [-7.04, 3.99, 13.4], [-5.28, 2.0, 13.57], [-7.04, 3.99, 15.45], [-3.52, 9.98, 15.45], [-1.76, 9.98, 17.33], [-7.04, 3.99, 17.5], [-1.76, 9.98, 19.79], [0.0, 7.98, 19.96], [-1.76, 9.98, 21.84], [-5.28, 3.99, 21.84], [-7.04, 3.99, 23.72], [-1.76, 9.98, 23.89], [-3.48, 7.98, 26.08], [-5.36, 2.04, 26.32], [-3.51, 7.98, 28.34], [-3.49, 10.0, 28.3], [-5.25, 1.98, 29.94], [-0.14, 7.97, 30.6], [-8.79, 5.99, 7.04], [-7.04, 3.99, 7.18], [-8.79, 5.99, 9.08], [1.75, 3.99, 8.99], [-0.0, 3.99, 10.94], [-8.79, 5.99, 11.13], [0.0, 3.99, 13.4], [-8.8, 5.99, 13.57], [0.0, 3.99, 15.45], [0.0, 2.0, 15.45], [-8.8, 5.99, 17.33], [0.0, 3.99, 17.5], [-8.8, 5.99, 19.79], [-7.04, 3.99, 19.96], [-8.8, 5.99, 21.84], [1.76, 3.99, 21.84], [0.0, 3.99, 23.72], [-8.8, 5.99, 23.89], [3.51, 7.98, 26.13], [-8.74, 5.94, 26.39], [-10.38, 4.03, 28.49], [-0.01, 2.04, 28.36], [-8.83, 6.25, 30.15], [-7.54, 3.1, 32.15], [1.76, 5.99, 7.04], [-7.04, 7.98, 7.18], [1.76, 5.99, 9.08], [1.75, 7.98, 8.99], [-0.0, 7.98, 10.94], [1.76, 5.99, 11.13], [0.0, 7.98, 13.4], [1.76, 5.99, 13.57], [0.0, 7.98, 15.45], [0.0, 5.99, 15.45], [1.76, 5.99, 17.33], [0.0, 7.98, 17.5], [1.76, 5.99, 19.79], [-7.04, 7.98, 19.96], [1.76, 5.99, 21.84], [1.76, 7.98, 21.84], [0.0, 7.98, 23.72], [1.76, 5.99, 23.89], [-0.0, 3.99, 26.28], [1.88, 5.97, 26.4], [-0.07, 4.03, 28.29], [0.11, 5.99, 28.38], [1.77, 6.04, 30.17], [-8.57, 8.26, 32.34], [-1.76, 2.0, 7.04], [3.52, 7.98, 7.18], [-1.76, 1.99, 9.08], [-1.77, 3.99, 8.99], [-3.52, 3.99, 10.94], [-1.76, 1.99, 11.13], [-3.52, 3.99, 13.4], [-1.76, 2.0, 13.57], [-3.52, 3.99, 15.45], [-3.52, 2.0, 15.45], [-1.76, 2.0, 17.33], [-3.52, 3.99, 17.5], [-1.76, 2.0, 19.79], [0.0, 0.0, 19.96], [-1.76, 2.0, 21.84], [-1.76, 3.99, 21.84], [-3.52, 3.99, 23.72], [-1.76, 2.0, 23.89], [0.0, 7.96, 26.23], [-1.69, 1.91, 26.35], [-0.06, 7.96, 28.25], [-3.45, 1.96, 28.3], [-1.75, 1.91, 30.02], [2.72, 7.54, 32.33], [-3.8, 3.01, 43.4], [-4.44, 4.76, 40.97], [-3.77, 3.0, 38.35], [-4.42, 4.77, 35.72], [-3.57, 3.51, 32.61], [-6.35, 4.83, 43.4], [-7.0, 6.57, 40.97], [-6.33, 4.82, 38.35], [-6.82, 6.63, 35.75], [-6.47, 4.69, 33.2], [-8.91, 6.64, 43.4], [1.0, 4.39, 40.97], [-8.89, 6.63, 38.35], [1.0, 4.37, 35.96], [-8.93, 6.55, 33.64], [-0.6, 7.73, 43.4], [-1.24, 9.47, 40.97], [-0.57, 7.72, 38.35], [-1.08, 9.65, 35.52], [-0.46, 7.89, 32.6], [-3.16, 9.55, 43.4], [-7.32, 3.3, 40.97], [-3.13, 9.54, 38.35], [-7.26, 3.39, 35.84], [-3.26, 9.43, 33.22], [-5.72, 11.36, 43.4], [-9.88, 5.12, 40.97], [-5.69, 11.35, 38.35], [-9.93, 4.98, 35.85], [-5.85, 11.44, 33.09], [-1.24, 1.2, 43.4], [-1.88, 2.94, 40.97], [-1.21, 1.19, 38.35], [-1.86, 3.21, 35.65], [-1.29, 1.33, 33.4], [-0.92, 4.47, 43.4], [-1.56, 6.21, 40.97], [-0.89, 4.46, 38.35], [-1.34, 6.36, 35.53], [-0.47, 4.33, 32.52], [-3.48, 6.28, 43.4], [-4.12, 8.02, 40.97], [-3.45, 6.27, 38.35], [-4.01, 8.04, 35.84], [-3.47, 6.46, 33.33], [-6.04, 8.09, 43.4], [-6.68, 9.84, 40.97], [-6.01, 8.09, 38.35], [-6.55, 9.79, 35.7], [-6.33, 7.93, 32.93], [1.96, 5.92, 43.4], [1.31, 7.66, 40.97], [1.99, 5.91, 38.35], [1.33, 7.85, 35.93], [1.9, 6.03, 33.57]], "largest_force_eV_per_A": 0.044}, "notes_on_the_results": {"warnings": ["The joined cell has rearranged, moving an atom of O in Sr₂PdO₃ by 2.6 Å, and another search could end elsewhere.", "The crystals have begun to react or mix, and the values include that. These atoms have lost at least half of their shortest bonds to their own crystal, and are bonded to the other: 4 O of Sr₂PdO₃ (from Pd to Zr)."]}, "run_times": ["structure search with the learned potential PET-MAD and D3 (223 atoms): 508 s on 16 vCPUs (AMD EPYC).", "r²SCAN+rVV10 potentials and edges of a bulk crystal in our DFT code (6 atoms): 5 s on 16 vCPUs (AMD EPYC).", "HSE06 band edges of a bulk crystal in our DFT code (6 atoms): 12 s on 16 vCPUs (AMD EPYC).", "r²SCAN+rVV10 relaxation of a slab in our DFT code, 3 runs (55 to 223 atoms): 105 to 1,739 s each on 16 vCPUs (AMD EPYC).", "r²SCAN+rVV10 single point of a slab in our DFT code (223 atoms): 723 s on 60 vCPUs (Intel Xeon).", "r²SCAN+rVV10 single point of a slab in our DFT code, 2 runs (55 to 168 atoms): 116 to 464 s each on 16 vCPUs (AMD EPYC)."]}